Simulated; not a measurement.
{"material": "Pbcn CaB₂O₄(001) on F-43m NdPdBi(110)", "family": "junctions of semiconductors and insulators", "design": {"substrate": "NdPdBi", "film": "CaB2O4", "fit": 1}, "method": "One abrupt interface between two stoichiometric slabs in vacuum, at 0 K, with the film strained to the substrate. Indices are on the axes of each space group's standard setting. Each crystal was relaxed beforehand in r²SCAN+rVV10 in VASP. The learned potential PET-MAD ranked its faces and endings, and with D3 chose the arrangement, and but for magnetic metals and some other magnets set the film's thinning and inner displacements and each slab's far face, which DFT holds as they are. r²SCAN+rVV10 in our DFT code (PAW, 480 eV, dipole correction) relaxed up to 6 Å on each side of the interface, and the same atoms of each slab alone, for up to three pairs of endings. The values are those of the pair with the highest work of separation less the cost of its two cuts, which is the potential's less what the bare slabs gain in DFT. Band edges are those of the unstrained bulk crystals in HSE06, plus any spin–orbit shift from r²SCAN in VASP, lined up by the atoms' potentials in each slab's middle, and followed to the interface along any field there.", "check_against_measurements": {"summary": "The valence offsets were compared with published measurements on 103 pairs, whatever face was measured, and the conduction offsets on 40, many of them derived from measured gaps. They were 0.91 and 0.93 eV off (root mean square). Half of the valence offsets were within 0.38 eV, but 19 missed by over 1 eV, and the worst by 3.9 eV. Sorted afterwards, those with a face that is said to be made neutral by a partly filled plane, or with a warning of a field, did no better than predicting no change, and those with a gap of over 6 eV were about 1.2 eV off. The work and the dipole are unchecked. About a fifth of the library was added after this comparison: most of its magnets, ordered alloys and semimetals, every crystal of over 24 atoms, and those with Pr, Nd or a noble gas.", "properties": {"valence offset": {"bar": "missed, with a mean error in a change of 0.92 eV, against a bar of 0.35 and 1.76 for predicting no change", "least_change_taken_as_resolved": "0.95 eV"}, "conduction offset": {"bar": "missed, with a mean error in a change of 0.70 eV, against a bar of 0.35 and 1.42 for predicting no change", "least_change_taken_as_resolved": "0.95 eV"}}}, "warnings": ["Spin–orbit coupling may close or invert NdPdBi's gap, which these edges don't allow for, so they may be out by a few tenths of an eV.", "The 4f electrons of Nd are held in the core, as for a trivalent atom, by pslibrary's PAW files with an added f projector that was set by agreement with VASP.", "In real NdPdBi, 4f levels can lie inside this gap, which may then be narrower, and neither code has them.", "Only those faces of CaB₂O₄ that have small cells were tried, so it may have one of lower energy.", "Nothing tests how far the two crystals would react in time, or whether this interface could be grown. Other faces, endings or oxygen contents can give very different values."], "substrate": {"formula": "NdPdBi", "space_group": "F-43m", "lattice_lengths_A": [6.797, 6.797, 6.797], "face": "(110)", "cells_in_the_ending": 1, "outer_planes_before_relaxing": "NdPdBi, NdPdBi at 2.4 Å", "on_the_relaxed_bare_face": "each element's outermost atom lies at a depth of 0.0 Å for Bi, 0.2 Å for Nd and 0.3 Å for Pd", "hse06_gap_eV": 0.21, "r2scan_rvv10_gap_without_spin_orbit_coupling_eV": 0.22, "spin_orbit_coupling_included": true, "bare_ionisation_energy_eV": 3.48, "bare_electron_affinity_eV": 3.27}, "film": {"formula": "CaB2O4", "space_group": "Pbcn", "lattice_lengths_A": [11.622, 4.276, 6.104], "face": "(001)", "cells_in_the_ending": 1, "outer_planes_before_relaxing": "B₂O₂, O₂ at 0.3 Å, Ca₂ at 1.0 Å, B₂O₂ at 1.6 Å", "on_the_relaxed_bare_face": "each element's outermost atom lies at a depth of 0.0 Å for O, 0.0 Å for B and 0.8 Å for Ca", "note": "The lattice lengths are the unstrained crystal's, and the bare levels the strained film's.", "hse06_gap_eV": 7.22, "r2scan_rvv10_gap_without_spin_orbit_coupling_eV": 5.96, "spin_orbit_coupling_included": false, "bare_ionisation_energy_eV": 7.33, "bare_electron_affinity_eV": 0.11}, "fit": "2 cells of CaB₂O₄(001) on 3 of NdPdBi(110), with [010] along [1-1-2], in 98.0 Å² and 258 atoms; the film is strained by +1.3% and −2.7% in the plane and −0.1% along its normal", "values": {"valence_offset_eV": -4.57, "conduction_offset_eV": 2.44, "work_of_separation_J_per_m2": 0.65, "shortest_distance_across_A": 2.41, "interface_dipole_eV": -0.72, "alignment": "straddling (type I), with the lower conduction edge in NdPdBi and the higher valence edge in NdPdBi"}, "standard_errors": {}, "definitions": {"valence_offset_eV": "The film's valence edge less the substrate's.", "conduction_offset_eV": "The film's conduction edge less the substrate's.", "work_of_separation_J_per_m2": "The energy to part the interface into two relaxed slabs, with the film still strained.", "shortest_distance_across_A": "The shortest distance between an atom of the substrate and one of the film.", "interface_dipole_eV": "How far joining raises the film's levels against the substrate's, from where a common vacuum level puts them."}, "search": ["the learned potential PET-MAD, with D3's dispersion, relaxed 32 placings, and has a work of separation of 0.77 J/m² for this one", "NdPdBi ends, before relaxing and in one cell of its face, in NdPdBi, NdPdBi at 2.4 Å", "CaB₂O₄ ends, before relaxing and in one cell of its face, in B₂O₂, O₂ at 0.3 Å, Ca₂ at 1.0 Å, B₂O₂ at 1.6 Å", "the potential has no spin, and was given La in place of Nd"], "other_endings": [], "bonding": "shortest distance across 2.41 Å (O–Nd, the film's atom first); contacts within 1.17 times their covalent radii and 0.7 Å of both atoms' shortest: O–Nd 3.1 per nm² at 2.41–3.09 Å, B–Nd 1.0 per nm² at 2.98 Å, Ca–Bi 2.0 per nm² at 3.41–3.50 Å, Ca–Pd 1.0 per nm² at 3.46 Å", "structure": {"cell_A": [[4.806, 6.797, 0.0], [-9.612, 6.797, 0.0], [0.0, 0.0, 56.0]], "symbols": "Nd Pd Bi Nd Pd Bi Nd Pd Bi Nd Pd Bi Nd Pd Bi Nd Pd Bi Nd Pd Bi Nd Pd Bi Nd Pd Bi Nd Pd Bi Nd Pd Bi Nd Pd Bi Nd Pd Bi Nd Pd Bi Nd Pd Bi Nd Pd Bi Nd Pd Bi Nd Pd Bi Nd Pd Bi Nd Pd Bi Nd Pd Bi Nd Pd Bi Nd Pd Bi Nd Pd Bi Nd Pd Bi Nd Pd Bi Nd Pd Bi Nd Pd Bi Nd Pd Bi Nd Pd Bi O O B B O O Ca Ca O O B B O O O O B B O O Ca Ca O O B B O O O O B B O O Ca Ca O O B B O O O O B B O O Ca Ca O O B B O O O O B B O O Ca Ca O O B B O O O O B B O O Ca Ca O O B B O O O O B B O O Ca Ca O O B B O O O O B B O O Ca Ca O O B B O O O O B B O O Ca Ca O O B B O O O O B B O O Ca Ca O O B B O O O O B B O O Ca Ca O O B B O O O O B B O O Ca Ca O O B B O O", "substrate_atoms": 90, "positions_from_the_learned_potential_A": [[-2.4, 10.21, 7.51], [-4.8, 5.11, 7.7], [-2.4, 6.82, 7.43], [-4.81, 6.79, 9.89], [-2.4, 8.51, 9.92], [-0.0, 10.16, 9.94], [-2.4, 10.19, 12.37], [-4.81, 11.89, 12.37], [-2.4, 6.8, 12.37], [-4.81, 6.8, 14.77], [-2.4, 8.5, 14.77], [-4.81, 10.19, 14.77], [-2.4, 10.19, 17.17], [-4.81, 11.89, 17.17], [-2.4, 6.8, 17.17], [-4.81, 6.8, 19.58], [-2.4, 8.5, 19.58], [-4.81, 10.19, 19.58], [-2.4, 10.19, 21.98], [-4.81, 11.89, 21.98], [-2.4, 6.8, 21.98], [-4.81, 6.8, 24.38], [-2.4, 8.5, 24.38], [-4.81, 10.19, 24.38], [-2.34, 10.17, 26.83], [-4.8, 11.92, 26.75], [-2.39, 6.76, 26.85], [-4.9, 6.81, 29.35], [-2.27, 8.49, 29.08], [-4.78, 10.09, 28.95], [2.4, 3.41, 7.51], [-4.8, 11.91, 7.7], [-7.21, 6.82, 7.43], [-4.81, 13.58, 9.89], [-7.21, 8.51, 9.92], [-4.81, 10.16, 9.94], [2.4, 3.4, 12.37], [0.0, 5.1, 12.37], [-7.21, 6.8, 12.37], [0.0, 0.0, 14.77], [-7.21, 8.5, 14.77], [-0.0, 3.4, 14.77], [2.4, 3.4, 17.17], [0.0, 5.1, 17.17], [-7.21, 6.8, 17.17], [0.0, 0.0, 19.58], [-7.21, 8.5, 19.58], [-0.0, 3.4, 19.58], [2.4, 3.4, 21.98], [0.0, 5.1, 21.98], [-7.21, 6.8, 21.98], [0.0, 0.0, 24.38], [-7.21, 8.5, 24.38], [-0.0, 3.4, 24.38], [2.35, 3.44, 26.77], [-0.02, 5.18, 26.93], [-7.22, 6.74, 26.79], [-4.77, 13.49, 29.41], [-7.31, 8.59, 28.9], [-0.04, 3.43, 29.28], [-2.4, 3.41, 7.51], [0.0, 5.11, 7.7], [2.4, 6.82, 7.43], [-0.0, 6.79, 9.89], [-2.4, 1.71, 9.92], [-0.0, 3.36, 9.94], [-2.4, 3.4, 12.37], [-4.81, 5.1, 12.37], [2.4, 6.8, 12.37], [-0.0, 6.8, 14.77], [2.4, 8.5, 14.77], [-4.81, 3.4, 14.77], [-2.4, 3.4, 17.17], [-4.81, 5.1, 17.17], [2.4, 6.8, 17.17], [-0.0, 6.8, 19.58], [2.4, 8.5, 19.58], [-4.81, 3.4, 19.58], [-2.4, 3.4, 21.98], [-4.81, 5.1, 21.98], [2.4, 6.8, 21.98], [-0.0, 6.8, 24.38], [-2.4, 1.7, 24.38], [-4.81, 3.4, 24.38], [-2.39, 3.38, 26.88], [-4.78, 5.09, 26.86], [2.39, 6.78, 26.87], [-0.01, 6.78, 29.55], [2.39, 8.48, 29.1], [-4.76, 3.42, 29.4], [2.62, 7.28, 48.57], [-4.18, 4.44, 48.57], [1.36, 7.67, 48.57], [-3.39, 3.38, 48.57], [0.79, 8.94, 48.54], [-2.01, 3.27, 48.53], [-1.35, 9.98, 47.8], [-0.31, 1.59, 47.8], [-7.56, 7.35, 47.56], [-3.12, 11.86, 47.56], [-7.03, 6.09, 47.28], [-4.48, 11.94, 47.28], [-5.82, 5.79, 46.83], [-5.17, 12.97, 46.84], [-0.56, 9.48, 45.72], [-1.03, 2.17, 45.73], [0.7, 9.12, 45.52], [-1.8, 3.24, 45.52], [1.25, 7.86, 45.39], [-3.17, 3.33, 45.39], [-4.95, 5.11, 44.79], [3.52, 6.77, 44.79], [-7.15, 6.16, 44.1], [-4.37, 11.84, 44.11], [-7.7, 7.42, 44.0], [-3.0, 11.74, 44.0], [0.65, 0.99, 43.83], [-2.24, 10.66, 43.84], [2.66, 7.39, 42.69], [-4.07, 4.51, 42.69], [1.4, 7.76, 42.49], [-3.31, 3.45, 42.49], [0.85, 9.02, 42.36], [-1.94, 3.35, 42.36], [-1.4, 10.08, 41.74], [-0.19, 1.59, 41.74], [-7.56, 7.31, 41.12], [-3.15, 11.84, 41.12], [-7.01, 6.05, 40.98], [-4.52, 11.94, 40.99], [-5.75, 5.69, 40.79], [4.34, 6.22, 40.79], [-0.56, 9.48, 39.65], [-1.04, 2.17, 39.64], [0.7, 9.12, 39.45], [-1.8, 3.23, 39.44], [1.25, 7.85, 39.31], [-3.17, 3.34, 39.31], [-4.91, 5.09, 38.69], [3.5, 6.8, 38.69], [-7.16, 6.16, 38.07], [-4.37, 11.84, 38.07], [-7.71, 7.42, 37.94], [-3.0, 11.73, 37.94], [0.65, 0.99, 37.74], [-2.24, 10.66, 37.74], [2.66, 7.4, 36.55], [-4.11, 4.52, 36.51], [1.39, 7.76, 36.44], [-3.34, 3.45, 36.38], [0.83, 9.02, 36.27], [-1.97, 3.35, 36.28], [-1.4, 10.06, 35.68], [-0.19, 1.64, 35.72], [-7.55, 7.38, 34.98], [-3.08, 11.9, 35.1], [-6.98, 6.13, 34.88], [-4.46, 11.98, 34.96], [-5.72, 5.8, 34.59], [4.39, 6.24, 34.71], [-0.56, 9.32, 33.53], [-1.08, 2.23, 33.6], [0.7, 9.09, 33.19], [-1.83, 3.28, 33.3], [1.24, 7.89, 32.73], [-3.21, 3.36, 33.24], [-4.88, 5.03, 32.68], [3.45, 6.85, 32.81], [-7.32, 6.3, 31.08], [-4.41, 11.95, 31.78], [-7.81, 7.53, 31.6], [-3.02, 11.9, 31.7], [0.5, 1.01, 31.63], [-2.21, 10.99, 32.17], [0.22, 3.88, 48.57], [-1.78, 7.84, 48.57], [-1.04, 4.27, 48.57], [-0.99, 6.78, 48.57], [-1.61, 5.54, 48.54], [0.4, 6.67, 48.53], [-3.76, 6.58, 47.8], [2.1, 4.99, 47.8], [-5.16, 10.75, 47.56], [-5.52, 8.46, 47.56], [-4.63, 9.49, 47.28], [-6.88, 8.54, 47.28], [-3.42, 9.19, 46.83], [-7.57, 9.58, 46.84], [-2.96, 6.08, 45.72], [1.37, 5.57, 45.73], [-1.7, 5.72, 45.52], [0.6, 6.63, 45.52], [-1.15, 4.46, 45.39], [-0.77, 6.73, 45.39], [-2.54, 8.5, 44.79], [1.11, 3.37, 44.79], [-4.75, 9.56, 44.1], [-6.77, 8.44, 44.11], [-5.3, 10.82, 44.0], [-5.4, 8.34, 44.0], [3.05, 4.39, 43.83], [-4.65, 7.26, 43.84], [0.26, 3.99, 42.69], [-1.67, 7.91, 42.69], [-1.0, 4.36, 42.49], [-0.91, 6.85, 42.49], [-1.55, 5.62, 42.36], [0.46, 6.74, 42.36], [-3.8, 6.68, 41.74], [2.21, 4.99, 41.74], [-5.16, 10.71, 41.12], [-5.55, 8.44, 41.12], [-4.61, 9.45, 40.98], [-6.92, 8.54, 40.99], [-3.35, 9.09, 40.79], [1.94, 2.82, 40.79], [-2.96, 6.09, 39.65], [1.36, 5.57, 39.64], [-1.7, 5.72, 39.45], [0.6, 6.63, 39.44], [-1.16, 4.45, 39.31], [-0.77, 6.74, 39.31], [-2.51, 8.49, 38.69], [1.1, 3.4, 38.69], [-4.76, 9.55, 38.07], [-6.77, 8.44, 38.07], [-5.3, 10.82, 37.94], [-5.4, 8.33, 37.94], [3.05, 4.39, 37.74], [-4.65, 7.26, 37.74], [0.24, 3.99, 36.56], [-1.7, 7.9, 36.57], [-1.02, 4.36, 36.38], [-0.92, 6.84, 36.43], [-1.56, 5.62, 36.22], [0.45, 6.74, 36.42], [-3.75, 6.73, 35.65], [2.18, 5.02, 35.7], [-5.1, 10.77, 35.1], [-5.54, 8.5, 35.01], [-4.58, 9.5, 34.91], [-6.91, 8.61, 34.87], [-3.33, 9.12, 34.67], [1.94, 2.89, 34.67], [-2.82, 6.25, 33.29], [1.19, 5.72, 33.62], [-1.66, 5.76, 32.89], [0.57, 6.67, 32.96], [-1.18, 4.47, 32.99], [-0.68, 6.62, 32.29], [-2.59, 8.72, 32.53], [1.06, 3.46, 32.62], [-4.89, 9.66, 32.24], [-6.9, 8.45, 32.09], [-5.39, 10.95, 31.97], [-5.52, 8.44, 31.98], [2.98, 4.58, 31.98], [-4.77, 7.37, 31.68]], "relaxed_positions_A": [[-2.4, 10.21, 7.51], [-4.8, 5.11, 7.7], [-2.4, 6.82, 7.43], [-4.81, 6.79, 9.89], [-2.4, 8.51, 9.92], [-0.0, 10.16, 9.94], [-2.4, 10.19, 12.37], [-4.81, 11.89, 12.37], [-2.4, 6.8, 12.37], [-4.81, 6.8, 14.77], [-2.4, 8.5, 14.77], [-4.81, 10.19, 14.77], [-2.4, 10.19, 17.17], [-4.81, 11.89, 17.17], [-2.4, 6.8, 17.17], [-4.81, 6.8, 19.58], [-2.4, 8.5, 19.58], [-4.81, 10.19, 19.58], [-2.4, 10.19, 21.98], [-4.81, 11.89, 21.98], [-2.4, 6.8, 21.98], [-4.81, 6.8, 24.38], [-2.4, 8.5, 24.38], [-4.81, 10.19, 24.38], [-2.37, 10.21, 26.78], [-4.79, 11.96, 26.72], [-2.38, 6.78, 26.81], [-4.81, 6.93, 29.15], [-2.32, 8.55, 29.02], [-4.76, 10.25, 29.05], [2.4, 3.41, 7.51], [-4.8, 11.91, 7.7], [-7.21, 6.82, 7.43], [-4.81, 13.58, 9.89], [-7.21, 8.51, 9.92], [-4.81, 10.16, 9.94], [2.4, 3.4, 12.37], [0.0, 5.1, 12.37], [-7.21, 6.8, 12.37], [0.0, 0.0, 14.77], [-7.21, 8.5, 14.77], [0.0, 3.4, 14.77], [2.4, 3.4, 17.17], [0.0, 5.1, 17.17], [-7.21, 6.8, 17.17], [0.0, 0.0, 19.58], [-7.21, 8.5, 19.58], [0.0, 3.4, 19.58], [2.4, 3.4, 21.98], [0.0, 5.1, 21.98], [-7.21, 6.8, 21.98], [0.0, 0.0, 24.38], [-7.21, 8.5, 24.38], [0.0, 3.4, 24.38], [2.4, 3.45, 26.73], [-0.0, 5.19, 26.83], [-7.2, 6.79, 26.77], [-4.74, 13.69, 29.17], [-7.19, 8.62, 28.93], [0.0, 3.5, 29.23], [-2.4, 3.41, 7.51], [0.0, 5.11, 7.7], [2.4, 6.82, 7.43], [-0.0, 6.79, 9.89], [-2.4, 1.71, 9.92], [-0.0, 3.36, 9.94], [-2.4, 3.4, 12.37], [-4.81, 5.1, 12.37], [2.4, 6.8, 12.37], [0.0, 6.8, 14.77], [2.4, 8.5, 14.77], [-4.81, 3.4, 14.77], [-2.4, 3.4, 17.17], [-4.81, 5.1, 17.17], [2.4, 6.8, 17.17], [0.0, 6.8, 19.58], [2.4, 8.5, 19.58], [-4.81, 3.4, 19.58], [-2.4, 3.4, 21.98], [-4.81, 5.1, 21.98], [2.4, 6.8, 21.98], [0.0, 6.8, 24.38], [-2.4, 1.7, 24.38], [-4.81, 3.4, 24.38], [-2.39, 3.41, 26.82], [-4.78, 5.12, 26.79], [2.41, 6.8, 26.82], [0.0, 6.86, 29.27], [2.41, 8.54, 29.06], [-4.75, 3.47, 29.34], [2.58, 7.25, 48.46], [-4.22, 4.41, 48.46], [1.32, 7.64, 48.46], [-3.43, 3.35, 48.46], [0.75, 8.91, 48.43], [-2.05, 3.24, 48.42], [-1.39, 9.95, 47.69], [-0.35, 1.56, 47.69], [-7.6, 7.32, 47.45], [-3.16, 11.83, 47.45], [-7.07, 6.07, 47.17], [-4.52, 11.91, 47.17], [-5.86, 5.76, 46.72], [-5.21, 12.94, 46.73], [-0.6, 9.45, 45.61], [-1.07, 2.14, 45.62], [0.66, 9.09, 45.41], [-1.84, 3.21, 45.41], [1.21, 7.83, 45.28], [-3.21, 3.3, 45.28], [-4.99, 5.08, 44.68], [3.48, 6.74, 44.68], [-7.19, 6.13, 43.99], [-4.41, 11.81, 44.0], [-7.74, 7.39, 43.89], [-3.04, 11.71, 43.89], [0.61, 0.96, 43.72], [-2.28, 10.63, 43.73], [2.62, 7.36, 42.58], [-4.11, 4.48, 42.58], [1.36, 7.73, 42.39], [-3.35, 3.42, 42.38], [0.81, 8.99, 42.25], [-1.98, 3.32, 42.25], [-1.44, 10.05, 41.63], [-0.23, 1.56, 41.63], [-7.6, 7.28, 41.01], [-3.19, 11.81, 41.01], [-7.05, 6.02, 40.87], [-4.56, 11.91, 40.88], [-5.79, 5.66, 40.68], [4.3, 6.19, 40.68], [-0.6, 9.45, 39.54], [-1.08, 2.14, 39.53], [0.66, 9.09, 39.34], [-1.84, 3.2, 39.33], [1.21, 7.82, 39.2], [-3.21, 3.31, 39.2], [-4.95, 5.06, 38.58], [3.46, 6.77, 38.58], [-7.2, 6.13, 37.96], [-4.41, 11.81, 37.96], [-7.75, 7.39, 37.83], [-3.04, 11.7, 37.83], [0.61, 0.96, 37.63], [-2.28, 10.63, 37.63], [2.62, 7.4, 36.51], [-4.14, 4.52, 36.44], [1.35, 7.75, 36.39], [-3.38, 3.44, 36.3], [0.78, 9.01, 36.26], [-2.01, 3.33, 36.17], [-1.44, 10.03, 35.53], [-0.24, 1.61, 35.58], [-7.62, 7.32, 34.83], [-3.15, 11.85, 35.04], [-7.05, 6.07, 34.76], [-4.53, 11.93, 34.9], [-5.79, 5.72, 34.47], [4.29, 6.19, 34.71], [-0.59, 9.12, 33.53], [-1.16, 2.14, 33.5], [0.64, 8.98, 33.08], [-1.91, 3.2, 33.19], [1.19, 7.8, 32.55], [-3.29, 3.27, 33.12], [-4.97, 5.04, 32.46], [3.44, 6.75, 32.69], [-7.31, 6.14, 31.29], [-4.4, 11.84, 32.16], [-7.86, 7.39, 31.57], [-3.05, 11.74, 31.84], [0.45, 0.88, 31.49], [-2.23, 10.77, 32.14], [0.18, 3.85, 48.46], [-1.82, 7.81, 48.46], [-1.08, 4.24, 48.46], [-1.03, 6.75, 48.46], [-1.65, 5.51, 48.43], [0.36, 6.64, 48.42], [-3.8, 6.55, 47.69], [2.06, 4.96, 47.69], [-5.2, 10.72, 47.45], [-5.56, 8.43, 47.45], [-4.67, 9.46, 47.17], [-6.92, 8.51, 47.17], [-3.46, 9.16, 46.72], [-7.61, 9.55, 46.73], [-3.0, 6.05, 45.61], [1.33, 5.54, 45.62], [-1.74, 5.69, 45.41], [0.56, 6.6, 45.41], [-1.19, 4.43, 45.28], [-0.81, 6.7, 45.28], [-2.58, 8.48, 44.68], [1.07, 3.34, 44.68], [-4.79, 9.53, 43.99], [-6.81, 8.41, 44.0], [-5.34, 10.79, 43.89], [-5.44, 8.31, 43.89], [3.01, 4.36, 43.72], [-4.69, 7.23, 43.73], [0.22, 3.96, 42.58], [-1.71, 7.88, 42.58], [-1.04, 4.33, 42.39], [-0.95, 6.82, 42.38], [-1.59, 5.59, 42.25], [0.42, 6.71, 42.25], [-3.84, 6.65, 41.63], [2.17, 4.96, 41.63], [-5.2, 10.68, 41.01], [-5.59, 8.41, 41.01], [-4.65, 9.42, 40.87], [-6.96, 8.51, 40.88], [-3.39, 9.06, 40.68], [1.9, 2.79, 40.68], [-3.0, 6.06, 39.54], [1.32, 5.54, 39.53], [-1.74, 5.69, 39.34], [0.56, 6.6, 39.33], [-1.2, 4.42, 39.2], [-0.81, 6.71, 39.2], [-2.55, 8.46, 38.58], [1.06, 3.37, 38.58], [-4.8, 9.52, 37.96], [-6.81, 8.41, 37.96], [-5.34, 10.79, 37.83], [-5.44, 8.3, 37.83], [3.01, 4.36, 37.63], [-4.69, 7.23, 37.63], [0.2, 3.97, 36.49], [-1.73, 7.88, 36.5], [-1.06, 4.34, 36.27], [-0.96, 6.82, 36.33], [-1.6, 5.6, 36.11], [0.42, 6.72, 36.33], [-3.8, 6.68, 35.5], [2.13, 4.99, 35.56], [-5.17, 10.7, 35.03], [-5.61, 8.44, 34.94], [-4.65, 9.44, 34.84], [-6.98, 8.56, 34.76], [-3.4, 9.04, 34.63], [1.87, 2.83, 34.58], [-2.9, 6.15, 33.26], [1.1, 5.67, 33.53], [-1.74, 5.68, 32.84], [0.49, 6.61, 32.84], [-1.25, 4.39, 32.91], [-0.79, 6.57, 32.25], [-2.63, 8.58, 32.47], [1.02, 3.41, 32.48], [-4.93, 9.53, 32.26], [-6.96, 8.38, 31.98], [-5.4, 10.85, 32.09], [-5.57, 8.36, 31.88], [2.97, 4.48, 32.04], [-4.81, 7.31, 31.53]], "largest_force_eV_per_A": 0.061}, "run_times": ["structure search with the learned potential PET-MAD and D3 (258 atoms): 1,046 s on 16 vCPUs (AMD EPYC).", "r²SCAN+rVV10 potentials and edges of a bulk crystal in our DFT code, 2 runs (3 to 28 atoms): 4 to 9 s each on 16 vCPUs (AMD EPYC).", "HSE06 band edges of a bulk crystal in our DFT code (3 atoms): 20 s on 16 vCPUs (AMD EPYC).", "HSE06 band edges of a bulk crystal in our DFT code (28 atoms): 10 s on 60 vCPUs (AMD EPYC).", "r²SCAN+rVV10 relaxation of a slab in our DFT code, 3 runs (90 to 258 atoms): 118 to 2,946 s each on 16 vCPUs (Intel Xeon).", "r²SCAN+rVV10 single point of a slab in our DFT code (258 atoms): 235 s on 60 vCPUs (Intel Xeon).", "r²SCAN+rVV10 single point of a slab in our DFT code, 2 runs (90 to 168 atoms): 125 to 336 s each on 16 vCPUs (Intel Xeon)."]}